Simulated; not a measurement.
{"series": "Adsorption of compounds of Hf on β-Si₃N₄(0001) with 6.0 NH₂ and 6.0 NH per nm², beyond DFT", "what_changes": "the ligands", "about": "These values are gathered from the members' own records, and the series may have further members that aren't given here. A pair of members is compared in the methods that have both. The methods disagree on it if two put it in opposite orders, each by more than any stated margin, and it's otherwise too close to tell if one is within that margin. Signs are counted likewise. A percentage is null where the mean size is within the margin. Agreement between methods doesn't show that they're right.", "quantities": [{"quantity": "adsorption energy, in eV", "methods_and_checks": ["Plane-wave PAW DFT, with one adsorbate in a periodic slab's cell. A learned potential proposed the poses, r²SCAN+rVV10 relaxed the best, and the other functionals took its lowest structure, which they relaxed again on metals and left as it was elsewhere, so another form may be lower in them. Each value is for the lowest structure found in which the adsorbate stays whole, counted from the clean slab and the free adsorbate, and is negative for binding. A member that reacted in every start, or in effect in its lowest structure, is missing. Reactions weren't searched for and no barrier was calculated, so a member with no remark on a lower product may be only metastable too. Members can also differ in their cell, as each one's coverage shows, and unlike surfaces in their slab's thickness and in how fully they're ended. The methods beyond DFT are single points on r²SCAN+rVV10's structures. The RPA takes the whole slab and PBEsol's orbitals, and rSE adds renormalised single excitations. A CCSD(T)-corrected value is RPA+rSE's on the slab, or failing that r²SCAN+rVV10's, plus CCSD(T)'s difference from it on a capped cluster."], "members": [{"member": "HfCl4", "note": "0.7 per nm²; Hf bonded to the surface's N at 1.99 Å, hydrogen-bonded, with 1 N–H bond of the slab opened; in r²SCAN+rVV10 its class is unchecked against measurements; in RPA+rSE its class is unchecked against measurements", "RPA+rSE": -1.5, "RPA": -1.33, "r²SCAN+rVV10": -1.58, "rev-vdW-DF2": -1.38, "RPBE-D3": -1.43, "HSE06-D3": -1.84, "ωB97M-V": -1.6}, {"member": "Hf(NMe2)4", "note": "0.7 per nm²; hydrogen-bonded; in r²SCAN+rVV10 its class is unchecked against measurements; in CCSD(T) its class is unchecked against measurements; a value beyond DFT has a doubt", "CCSD(T)-corrected": -0.77, "RPA+rSE": -0.83, "RPA": -0.6, "r²SCAN+rVV10": -0.92, "rev-vdW-DF2": -0.75, "RPBE-D3": -0.93, "HSE06-D3": -0.95, "ωB97M-V": -0.96}], "agreement": {"margin": 0.05, "all methods": {"on_each_member's_sign": {"agree": 2, "disagree": 0}, "on_each_pair's_order": {"agree": 1, "disagree": 0}}, "RPA against RPA+rSE": {"on_each_member's_sign": {"agree": 2, "disagree": 0}, "on_each_pair's_order": {"agree": 1, "disagree": 0}, "mean_difference": 0.2, "mean_absolute_difference_as_percent_of_the_mean_size": 17.2, "mean_absolute_difference_in_changes_between_members_as_percent_of_their_mean_size": 9.0}, "r²SCAN+rVV10 against RPA+rSE": {"on_each_member's_sign": {"agree": 2, "disagree": 0}, "on_each_pair's_order": {"agree": 1, "disagree": 0}, "mean_difference": -0.085, "mean_absolute_difference_as_percent_of_the_mean_size": 7.3, "mean_absolute_difference_in_changes_between_members_as_percent_of_their_mean_size": 1.5}, "rev-vdW-DF2 against RPA+rSE": {"on_each_member's_sign": {"agree": 2, "disagree": 0}, "on_each_pair's_order": {"agree": 1, "disagree": 0}, "mean_difference": 0.1, "mean_absolute_difference_as_percent_of_the_mean_size": 8.6, "mean_absolute_difference_in_changes_between_members_as_percent_of_their_mean_size": 6.0}, "RPBE-D3 against RPA+rSE": {"on_each_member's_sign": {"agree": 2, "disagree": 0}, "on_each_pair's_order": {"agree": 1, "disagree": 0}, "mean_difference": -0.015, "mean_absolute_difference_as_percent_of_the_mean_size": 7.3, "mean_absolute_difference_in_changes_between_members_as_percent_of_their_mean_size": 25.4}, "HSE06-D3 against RPA+rSE": {"on_each_member's_sign": {"agree": 2, "disagree": 0}, "on_each_pair's_order": {"agree": 1, "disagree": 0}, "mean_difference": -0.23, "mean_absolute_difference_as_percent_of_the_mean_size": 19.7, "mean_absolute_difference_in_changes_between_members_as_percent_of_their_mean_size": 32.8}, "ωB97M-V against RPA+rSE": {"on_each_member's_sign": {"agree": 2, "disagree": 0}, "on_each_pair's_order": {"agree": 1, "disagree": 0}, "mean_difference": -0.115, "mean_absolute_difference_as_percent_of_the_mean_size": 9.9, "mean_absolute_difference_in_changes_between_members_as_percent_of_their_mean_size": 4.5}}}]}